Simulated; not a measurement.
{"film": "CuAl", "about": "The clean faces of a conductor for atomic layer deposition.", "method": "Plane-wave PAW DFT, with no Hubbard U or spin–orbit coupling. rev-vdW-DF2 made the structures, and the other functionals are single points on those. Each energy had a search for lower electronic states, and is extrapolated to no smearing. optB88-vdW is close kin to rev-vdW-DF2, so their agreement shows little, and RPBE has no dispersion, which leaves layered and molecular crystals strained or unbound. Each slab is at least 12 Å thick, with the same ending on both sides and its middle held, and was shaken and relaxed in the face's smallest cell, so no larger reconstruction was searched. optB88-vdW and RPBE have spin on a slab only where rev-vdW-DF2 found a moment. Only up to nine faces with the smallest cells were tried, and none whose two sides can't be alike. Surface energies are at the middle of the range of chemical potentials, whose limits are where the film lies beside its neighbours among the solids that were calculated, by each functional's static energies. The indices are those of a cell with sides of 12.064, 4.085 and 6.914 Å. It's monoclinic, with β = 124.9°.", "lab_check": "These surface energies and work functions haven't been checked against measurements.", "crystal_in_rev-vdW-DF2": {"space_group": "C2/m (12)", "cell_of_the_indices": {"a_Å": 12.064, "b_Å": 4.085, "c_Å": 6.914, "alpha": 90.0, "beta": 124.938, "gamma": 90.0}}, "Al-poor_and_rich_neighbours": {"rev-vdW-DF2": ["Cu9Al4", "CuAl2"], "r²SCAN+rVV10": ["Cu9Al4", "Al"], "optB88-vdW": ["Cu9Al4", "CuAl2"], "RPBE": ["Cu9Al4", "CuAl2"]}, "faces": [{"face": "(001), ending 6", "outer_planes_as_cut_with_their_depths_in_Å": "AlCu 0.0; Al 0.1; Cu 1.3; Cu 1.4", "cell_in_Å²": 24.6, "surface_energy_in_J/m²": {"rev-vdW-DF2": 1.31, "r²SCAN+rVV10": 1.46, "optB88-vdW": 1.22, "RPBE": 1.03}, "rev-vdW-DF2_at_the_Al-poor_and_rich_limits": [1.34, 1.28], "work_function_in_eV": {"rev-vdW-DF2": 4.09, "r²SCAN+rVV10": 3.99, "optB88-vdW": 4.1, "RPBE": 3.8}, "largest_move_in_rev-vdW-DF2_in_Å": 0.23}, {"face": "(100), ending 6", "outer_planes_as_cut_with_their_depths_in_Å": "Al 0.0; Cu 0.1; AlCu 1.2; Cu 2.3", "cell_in_Å²": 28.2, "surface_energy_in_J/m²": {"rev-vdW-DF2": 1.43, "r²SCAN+rVV10": 1.65, "optB88-vdW": 1.32, "RPBE": 1.14}, "work_function_in_eV": {"rev-vdW-DF2": 4.3, "r²SCAN+rVV10": 4.22, "optB88-vdW": 4.31, "RPBE": 4.01}, "largest_move_in_rev-vdW-DF2_in_Å": 0.45}, {"face": "(110), ending 3", "outer_planes_as_cut_with_their_depths_in_Å": "Al 0.0; Al 0.5; Al 0.9; Cu 1.4", "cell_in_Å²": 37.0, "surface_energy_in_J/m²": {"rev-vdW-DF2": 1.43, "r²SCAN+rVV10": 1.64, "optB88-vdW": 1.32, "RPBE": 1.16}, "rev-vdW-DF2_at_the_Al-poor_and_rich_limits": [1.5, 1.37], "work_function_in_eV": {"rev-vdW-DF2": 4.36, "r²SCAN+rVV10": 4.34, "optB88-vdW": 4.37, "RPBE": 4.15}, "largest_move_in_rev-vdW-DF2_in_Å": 1.78, "doubt": "Its atoms moved far, so it's no longer the ending that was cut."}, {"face": "(201), ending 3", "outer_planes_as_cut_with_their_depths_in_Å": "AlCu 0.0; Al 0.1; Cu2 0.7; Cu 0.8", "cell_in_Å²": 46.9, "surface_energy_in_J/m²": {"rev-vdW-DF2": 1.44, "r²SCAN+rVV10": 1.67, "optB88-vdW": 1.34, "RPBE": 1.13}, "rev-vdW-DF2_at_the_Al-poor_and_rich_limits": [1.43, 1.46], "work_function_in_eV": {"rev-vdW-DF2": 4.48, "r²SCAN+rVV10": 4.38, "optB88-vdW": 4.5, "RPBE": 4.17}, "largest_move_in_rev-vdW-DF2_in_Å": 0.17}, {"face": "(100), ending 9", "outer_planes_as_cut_with_their_depths_in_Å": "Cu 0.0; Al 0.1; Al 0.5; Cu 1.3", "cell_in_Å²": 28.2, "surface_energy_in_J/m²": {"rev-vdW-DF2": 1.49, "r²SCAN+rVV10": 1.68, "optB88-vdW": 1.39, "RPBE": 1.23}, "work_function_in_eV": {"rev-vdW-DF2": 4.2, "r²SCAN+rVV10": 4.08, "optB88-vdW": 4.22, "RPBE": 3.9}, "largest_move_in_rev-vdW-DF2_in_Å": 0.25}, {"face": "(111), ending 1", "outer_planes_as_cut_with_their_depths_in_Å": "Al2 0.0; Cu2 0.4; Al2 0.7; Cu 1.5", "cell_in_Å²": 48.7, "surface_energy_in_J/m²": {"rev-vdW-DF2": 1.49, "r²SCAN+rVV10": 1.71, "optB88-vdW": 1.38, "RPBE": 1.21}, "rev-vdW-DF2_at_the_Al-poor_and_rich_limits": [1.52, 1.45], "work_function_in_eV": {"rev-vdW-DF2": 4.43, "r²SCAN+rVV10": 4.36, "optB88-vdW": 4.44, "RPBE": 4.17}, "largest_move_in_rev-vdW-DF2_in_Å": 0.42}, {"face": "(001), ending 2", "outer_planes_as_cut_with_their_depths_in_Å": "Al 0.0; Al 0.2; Al 0.4; Cu 1.7", "cell_in_Å²": 24.6, "surface_energy_in_J/m²": {"rev-vdW-DF2": 1.5, "r²SCAN+rVV10": 1.76, "optB88-vdW": 1.39, "RPBE": 1.27}, "rev-vdW-DF2_at_the_Al-poor_and_rich_limits": [1.59, 1.41], "work_function_in_eV": {"rev-vdW-DF2": 4.56, "r²SCAN+rVV10": 4.53, "optB88-vdW": 4.57, "RPBE": 4.35}, "largest_move_in_rev-vdW-DF2_in_Å": 0.25}, {"face": "(310), ending 3", "outer_planes_as_cut_with_their_depths_in_Å": "Al 0.0; Al 0.1; Al 0.2; Cu 0.5", "cell_in_Å²": 54.4, "surface_energy_in_J/m²": {"rev-vdW-DF2": 1.5, "r²SCAN+rVV10": 1.74, "optB88-vdW": 1.38, "RPBE": 1.21}, "rev-vdW-DF2_at_the_Al-poor_and_rich_limits": [1.54, 1.45], "work_function_in_eV": {"rev-vdW-DF2": 4.57, "r²SCAN+rVV10": 4.56, "optB88-vdW": 4.58, "RPBE": 4.34}, "largest_move_in_rev-vdW-DF2_in_Å": 0.45}, {"face": "(201), ending 2", "outer_planes_as_cut_with_their_depths_in_Å": "Al 0.0; Al 0.7; AlCu 0.8; Cu3 1.5", "cell_in_Å²": 46.9, "surface_energy_in_J/m²": {"rev-vdW-DF2": 1.53, "r²SCAN+rVV10": 1.78, "optB88-vdW": 1.41, "RPBE": 1.23}, "rev-vdW-DF2_at_the_Al-poor_and_rich_limits": [1.54, 1.51], "work_function_in_eV": {"rev-vdW-DF2": 4.6, "r²SCAN+rVV10": 4.54, "optB88-vdW": 4.62, "RPBE": 4.34}, "largest_move_in_rev-vdW-DF2_in_Å": 0.18}, {"face": "(111), ending 5", "outer_planes_as_cut_with_their_depths_in_Å": "AlCu 0.0; Cu 0.3; Al2 1.1; Cu2 1.4", "cell_in_Å²": 48.7, "surface_energy_in_J/m²": {"rev-vdW-DF2": 1.54, "r²SCAN+rVV10": 1.81, "optB88-vdW": 1.42, "RPBE": 1.25}, "work_function_in_eV": {"rev-vdW-DF2": 4.61, "r²SCAN+rVV10": 4.57, "optB88-vdW": 4.62, "RPBE": 4.34}, "largest_move_in_rev-vdW-DF2_in_Å": 0.43}, {"face": "(100), ending 1", "outer_planes_as_cut_with_their_depths_in_Å": "Al 0.0; Al 0.3; Cu 1.2; Cu 1.3", "cell_in_Å²": 28.2, "surface_energy_in_J/m²": {"rev-vdW-DF2": 1.55, "r²SCAN+rVV10": 1.79, "optB88-vdW": 1.42, "RPBE": 1.35}, "rev-vdW-DF2_at_the_Al-poor_and_rich_limits": [1.6, 1.49], "work_function_in_eV": {"rev-vdW-DF2": 4.18, "r²SCAN+rVV10": 4.13, "optB88-vdW": 4.21, "RPBE": 3.95}, "largest_move_in_rev-vdW-DF2_in_Å": 0.38}, {"face": "(310), ending 2", "outer_planes_as_cut_with_their_depths_in_Å": "Cu 0.0; Al2 0.4; Al 0.5; Cu 0.9", "cell_in_Å²": 54.4, "surface_energy_in_J/m²": {"rev-vdW-DF2": 1.55, "r²SCAN+rVV10": 1.8, "optB88-vdW": 1.43, "RPBE": 1.23}, "rev-vdW-DF2_at_the_Al-poor_and_rich_limits": [1.56, 1.53], "work_function_in_eV": {"rev-vdW-DF2": 4.61, "r²SCAN+rVV10": 4.57, "optB88-vdW": 4.62, "RPBE": 4.34}, "largest_move_in_rev-vdW-DF2_in_Å": 0.32}, {"face": "(110), ending 1", "outer_planes_as_cut_with_their_depths_in_Å": "Al 0.0; Cu 0.4; Al 0.8; Al 1.3", "cell_in_Å²": 37.0, "surface_energy_in_J/m²": {"rev-vdW-DF2": 1.56, "r²SCAN+rVV10": 1.79, "optB88-vdW": 1.43, "RPBE": 1.3}, "rev-vdW-DF2_at_the_Al-poor_and_rich_limits": [1.62, 1.5], "work_function_in_eV": {"rev-vdW-DF2": 4.53, "r²SCAN+rVV10": 4.52, "optB88-vdW": 4.54, "RPBE": 4.3}, "largest_move_in_rev-vdW-DF2_in_Å": 2.05, "doubt": "Its atoms moved far, so it's no longer the ending that was cut."}, {"face": "(110), ending 4", "outer_planes_as_cut_with_their_depths_in_Å": "Al 0.0; Al 0.5; Cu 0.9; Al 1.3", "cell_in_Å²": 37.0, "surface_energy_in_J/m²": {"rev-vdW-DF2": 1.58, "r²SCAN+rVV10": 1.85, "optB88-vdW": 1.46, "RPBE": 1.31}, "rev-vdW-DF2_at_the_Al-poor_and_rich_limits": [1.6, 1.56], "work_function_in_eV": {"rev-vdW-DF2": 4.56, "r²SCAN+rVV10": 4.54, "optB88-vdW": 4.58, "RPBE": 4.34}, "largest_move_in_rev-vdW-DF2_in_Å": 0.23}, {"face": "(310), ending 6", "outer_planes_as_cut_with_their_depths_in_Å": "Al 0.0; Cu 0.3; Al 0.7; Cu 0.9", "cell_in_Å²": 54.4, "surface_energy_in_J/m²": {"rev-vdW-DF2": 1.58, "r²SCAN+rVV10": 1.85, "optB88-vdW": 1.46, "RPBE": 1.29}, "rev-vdW-DF2_at_the_Al-poor_and_rich_limits": [1.59, 1.56], "work_function_in_eV": {"rev-vdW-DF2": 4.67, "r²SCAN+rVV10": 4.63, "optB88-vdW": 4.68, "RPBE": 4.41}, "largest_move_in_rev-vdW-DF2_in_Å": 0.23}, {"face": "(001), ending 3", "outer_planes_as_cut_with_their_depths_in_Å": "Al 0.0; Al 0.2; Cu2 1.5; AlCu 2.8", "cell_in_Å²": 24.6, "surface_energy_in_J/m²": {"rev-vdW-DF2": 1.59, "r²SCAN+rVV10": 1.87, "optB88-vdW": 1.46, "RPBE": 1.36}, "rev-vdW-DF2_at_the_Al-poor_and_rich_limits": [1.62, 1.56], "work_function_in_eV": {"rev-vdW-DF2": 4.26, "r²SCAN+rVV10": 4.23, "optB88-vdW": 4.28, "RPBE": 4.04}, "largest_move_in_rev-vdW-DF2_in_Å": 0.38}, {"face": "(100), ending 5", "outer_planes_as_cut_with_their_depths_in_Å": "Al 0.0; Al 0.3; Cu 0.5; AlCu 1.5", "cell_in_Å²": 28.2, "surface_energy_in_J/m²": {"rev-vdW-DF2": 1.59, "r²SCAN+rVV10": 1.83, "optB88-vdW": 1.48, "RPBE": 1.36}, "rev-vdW-DF2_at_the_Al-poor_and_rich_limits": [1.65, 1.54], "work_function_in_eV": {"rev-vdW-DF2": 4.43, "r²SCAN+rVV10": 4.36, "optB88-vdW": 4.44, "RPBE": 4.17}, "largest_move_in_rev-vdW-DF2_in_Å": 0.36}, {"face": "(310), ending 8", "outer_planes_as_cut_with_their_depths_in_Å": "Al 0.0; Cu 0.2; Cu 0.5; Al2 0.9", "cell_in_Å²": 54.4, "surface_energy_in_J/m²": {"rev-vdW-DF2": 1.59, "r²SCAN+rVV10": 1.84, "optB88-vdW": 1.48, "RPBE": 1.28}, "rev-vdW-DF2_at_the_Al-poor_and_rich_limits": [1.6, 1.58], "work_function_in_eV": {"rev-vdW-DF2": 4.41, "r²SCAN+rVV10": 4.31, "optB88-vdW": 4.43, "RPBE": 4.12}, "largest_move_in_rev-vdW-DF2_in_Å": 0.76}, {"face": "(110), ending 5", "outer_planes_as_cut_with_their_depths_in_Å": "Al 0.0; Cu 0.5; Al 0.8; Cu 1.0", "cell_in_Å²": 37.0, "surface_energy_in_J/m²": {"rev-vdW-DF2": 1.6, "r²SCAN+rVV10": 1.88, "optB88-vdW": 1.48, "RPBE": 1.28}, "rev-vdW-DF2_at_the_Al-poor_and_rich_limits": [1.58, 1.62], "work_function_in_eV": {"rev-vdW-DF2": 4.61, "r²SCAN+rVV10": 4.58, "optB88-vdW": 4.63, "RPBE": 4.35}, "largest_move_in_rev-vdW-DF2_in_Å": 0.28}, {"face": "(110), ending 7", "outer_planes_as_cut_with_their_depths_in_Å": "Al 0.0; Cu 0.2; Cu 0.6; Cu 1.0", "cell_in_Å²": 37.0, "surface_energy_in_J/m²": {"rev-vdW-DF2": 1.6, "r²SCAN+rVV10": 1.87, "optB88-vdW": 1.5, "RPBE": 1.25}, "rev-vdW-DF2_at_the_Al-poor_and_rich_limits": [1.58, 1.62], "work_function_in_eV": {"rev-vdW-DF2": 4.58, "r²SCAN+rVV10": 4.5, "optB88-vdW": 4.6, "RPBE": 4.27}, "largest_move_in_rev-vdW-DF2_in_Å": 0.42}, {"face": "(111), ending 6", "outer_planes_as_cut_with_their_depths_in_Å": "Cu 0.0; Al 0.7; Al 0.8; Cu2 1.1", "cell_in_Å²": 48.7, "surface_energy_in_J/m²": {"rev-vdW-DF2": 1.6, "r²SCAN+rVV10": 1.86, "optB88-vdW": 1.49, "RPBE": 1.28}, "work_function_in_eV": {"rev-vdW-DF2": 4.57, "r²SCAN+rVV10": 4.48, "optB88-vdW": 4.58, "RPBE": 4.26}, "largest_move_in_rev-vdW-DF2_in_Å": 0.31}, {"face": "(310), ending 1", "outer_planes_as_cut_with_their_depths_in_Å": "Cu 0.0; Cu 0.3; Al 0.6; Al 0.7", "cell_in_Å²": 54.4, "surface_energy_in_J/m²": {"rev-vdW-DF2": 1.61, "r²SCAN+rVV10": 1.88, "optB88-vdW": 1.49, "RPBE": 1.27}, "rev-vdW-DF2_at_the_Al-poor_and_rich_limits": [1.59, 1.62], "work_function_in_eV": {"rev-vdW-DF2": 4.59, "r²SCAN+rVV10": 4.52, "optB88-vdW": 4.6, "RPBE": 4.3}, "largest_move_in_rev-vdW-DF2_in_Å": 0.24}, {"face": "(111), ending 4", "outer_planes_as_cut_with_their_depths_in_Å": "Cu 0.0; AlCu 0.3; Cu 0.7; Al2 1.4", "cell_in_Å²": 48.7, "surface_energy_in_J/m²": {"rev-vdW-DF2": 1.62, "r²SCAN+rVV10": 1.9, "optB88-vdW": 1.5, "RPBE": 1.28}, "rev-vdW-DF2_at_the_Al-poor_and_rich_limits": [1.58, 1.65], "work_function_in_eV": {"rev-vdW-DF2": 4.63, "r²SCAN+rVV10": 4.56, "optB88-vdW": 4.65, "RPBE": 4.32}, "largest_move_in_rev-vdW-DF2_in_Å": 0.24}, {"face": "(110), ending 10", "outer_planes_as_cut_with_their_depths_in_Å": "Cu 0.0; Al 0.2; Cu 0.6; Al 1.0", "cell_in_Å²": 37.0, "surface_energy_in_J/m²": {"rev-vdW-DF2": 1.64, "r²SCAN+rVV10": 1.92, "optB88-vdW": 1.52, "RPBE": 1.36}, "rev-vdW-DF2_at_the_Al-poor_and_rich_limits": [1.66, 1.62], "work_function_in_eV": {"rev-vdW-DF2": 4.68, "r²SCAN+rVV10": 4.63, "optB88-vdW": 4.69, "RPBE": 4.4}, "largest_move_in_rev-vdW-DF2_in_Å": 0.36}, {"face": "(310), ending 7", "outer_planes_as_cut_with_their_depths_in_Å": "Cu 0.0; Al 0.3; Cu 0.6; Cu 0.8", "cell_in_Å²": 54.4, "surface_energy_in_J/m²": {"rev-vdW-DF2": 1.66, "r²SCAN+rVV10": 1.96, "optB88-vdW": 1.54, "RPBE": 1.33}, "rev-vdW-DF2_at_the_Al-poor_and_rich_limits": [1.65, 1.68], "work_function_in_eV": {"rev-vdW-DF2": 4.65, "r²SCAN+rVV10": 4.58, "optB88-vdW": 4.66, "RPBE": 4.35}, "largest_move_in_rev-vdW-DF2_in_Å": 0.26}, {"face": "(110), ending 2", "outer_planes_as_cut_with_their_depths_in_Å": "Cu 0.0; Al 0.5; Al 0.9; Al 1.4", "cell_in_Å²": 37.0, "surface_energy_in_J/m²": {"rev-vdW-DF2": 1.7, "r²SCAN+rVV10": 1.98, "optB88-vdW": 1.57, "RPBE": 1.41}, "rev-vdW-DF2_at_the_Al-poor_and_rich_limits": [1.72, 1.68], "work_function_in_eV": {"rev-vdW-DF2": 4.49, "r²SCAN+rVV10": 4.42, "optB88-vdW": 4.51, "RPBE": 4.21}, "largest_move_in_rev-vdW-DF2_in_Å": 0.5}, {"face": "(100), ending 2", "outer_planes_as_cut_with_their_depths_in_Å": "Al 0.0; Cu 0.9; Cu 1.0; Al 1.9", "cell_in_Å²": 28.2, "surface_energy_in_J/m²": {"rev-vdW-DF2": 1.71, "r²SCAN+rVV10": 1.96, "optB88-vdW": 1.58, "RPBE": 1.37}, "work_function_in_eV": {"rev-vdW-DF2": 4.3, "r²SCAN+rVV10": 4.19, "optB88-vdW": 4.33, "RPBE": 4.01}, "largest_move_in_rev-vdW-DF2_in_Å": 0.37}, {"face": "(201), ending 1", "outer_planes_as_cut_with_their_depths_in_Å": "AlCu 0.0; Al 0.1; Al 0.8; Al2Cu 1.6", "cell_in_Å²": 46.9, "surface_energy_in_J/m²": {"rev-vdW-DF2": 1.71, "r²SCAN+rVV10": 2.02, "optB88-vdW": 1.58, "RPBE": 1.46}, "rev-vdW-DF2_at_the_Al-poor_and_rich_limits": [1.76, 1.66], "work_function_in_eV": {"rev-vdW-DF2": 4.66, "r²SCAN+rVV10": 4.65, "optB88-vdW": 4.68, "RPBE": 4.43}, "largest_move_in_rev-vdW-DF2_in_Å": 0.28}, {"face": "(111), ending 3", "outer_planes_as_cut_with_their_depths_in_Å": "Al2 0.0; Cu 0.8; AlCu 1.1; Cu 1.4", "cell_in_Å²": 48.7, "surface_energy_in_J/m²": {"rev-vdW-DF2": 1.71, "r²SCAN+rVV10": 1.99, "optB88-vdW": 1.59, "RPBE": 1.41}, "rev-vdW-DF2_at_the_Al-poor_and_rich_limits": [1.74, 1.67], "work_function_in_eV": {"rev-vdW-DF2": 4.52, "r²SCAN+rVV10": 4.49, "optB88-vdW": 4.54, "RPBE": 4.28}, "largest_move_in_rev-vdW-DF2_in_Å": 0.69}, {"face": "(310), ending 5", "outer_planes_as_cut_with_their_depths_in_Å": "Cu 0.0; Al 0.2; Cu 0.6; Al 0.9", "cell_in_Å²": 54.4, "surface_energy_in_J/m²": {"rev-vdW-DF2": 1.71, "r²SCAN+rVV10": 2.02, "optB88-vdW": 1.58, "RPBE": 1.39}, "rev-vdW-DF2_at_the_Al-poor_and_rich_limits": [1.69, 1.72], "work_function_in_eV": {"rev-vdW-DF2": 4.76, "r²SCAN+rVV10": 4.71, "optB88-vdW": 4.78, "RPBE": 4.47}, "largest_move_in_rev-vdW-DF2_in_Å": 0.47}, {"face": "(001), ending 1", "outer_planes_as_cut_with_their_depths_in_Å": "Cu 0.0; Cu 0.1; Al 1.3; Al 1.5", "cell_in_Å²": 24.6, "surface_energy_in_J/m²": {"rev-vdW-DF2": 1.72, "r²SCAN+rVV10": 1.99, "optB88-vdW": 1.6, "RPBE": 1.37}, "rev-vdW-DF2_at_the_Al-poor_and_rich_limits": [1.69, 1.75], "work_function_in_eV": {"rev-vdW-DF2": 4.63, "r²SCAN+rVV10": 4.47, "optB88-vdW": 4.64, "RPBE": 4.24}, "largest_move_in_rev-vdW-DF2_in_Å": 0.27}, {"face": "(001), ending 5", "outer_planes_as_cut_with_their_depths_in_Å": "Cu 0.0; Cu 0.1; Al 1.3; AlCu 1.4", "cell_in_Å²": 24.6, "surface_energy_in_J/m²": {"rev-vdW-DF2": 1.72, "r²SCAN+rVV10": 2.03, "optB88-vdW": 1.6, "RPBE": 1.34}, "rev-vdW-DF2_at_the_Al-poor_and_rich_limits": [1.63, 1.81], "work_function_in_eV": {"rev-vdW-DF2": 4.91, "r²SCAN+rVV10": 4.81, "optB88-vdW": 4.92, "RPBE": 4.54}, "largest_move_in_rev-vdW-DF2_in_Å": 0.26}, {"face": "(110), ending 6", "outer_planes_as_cut_with_their_depths_in_Å": "Cu 0.0; Al 0.4; Cu 0.6; Cu 1.0", "cell_in_Å²": 37.0, "surface_energy_in_J/m²": {"rev-vdW-DF2": 1.72, "r²SCAN+rVV10": 2.03, "optB88-vdW": 1.61, "RPBE": 1.34}, "rev-vdW-DF2_at_the_Al-poor_and_rich_limits": [1.66, 1.79], "work_function_in_eV": {"rev-vdW-DF2": 4.56, "r²SCAN+rVV10": 4.45, "optB88-vdW": 4.58, "RPBE": 4.22}, "largest_move_in_rev-vdW-DF2_in_Å": 0.2}, {"face": "(100), ending 4", "outer_planes_as_cut_with_their_depths_in_Å": "Cu 0.0; Al 0.9; Al 1.2; Cu 1.3", "cell_in_Å²": 28.2, "surface_energy_in_J/m²": {"rev-vdW-DF2": 1.73, "r²SCAN+rVV10": 2.02, "optB88-vdW": 1.62, "RPBE": 1.4}, "work_function_in_eV": {"rev-vdW-DF2": 4.41, "r²SCAN+rVV10": 4.32, "optB88-vdW": 4.43, "RPBE": 4.1}, "largest_move_in_rev-vdW-DF2_in_Å": 0.13}, {"face": "(110), ending 9", "outer_planes_as_cut_with_their_depths_in_Å": "Cu 0.0; Cu 0.4; Al 0.6; Cu 1.0", "cell_in_Å²": 37.0, "surface_energy_in_J/m²": {"rev-vdW-DF2": 1.79, "r²SCAN+rVV10": 2.1, "optB88-vdW": 1.66, "RPBE": 1.46}, "rev-vdW-DF2_at_the_Al-poor_and_rich_limits": [1.77, 1.81], "work_function_in_eV": {"rev-vdW-DF2": 4.62, "r²SCAN+rVV10": 4.51, "optB88-vdW": 4.64, "RPBE": 4.28}, "largest_move_in_rev-vdW-DF2_in_Å": 0.29}, {"face": "(111), ending 2", "outer_planes_as_cut_with_their_depths_in_Å": "Cu2 0.0; Al 0.3; Al 0.4; Cu 1.1", "cell_in_Å²": 48.7, "surface_energy_in_J/m²": {"rev-vdW-DF2": 1.79, "r²SCAN+rVV10": 2.11, "optB88-vdW": 1.66, "RPBE": 1.46}, "rev-vdW-DF2_at_the_Al-poor_and_rich_limits": [1.76, 1.82], "work_function_in_eV": {"rev-vdW-DF2": 4.62, "r²SCAN+rVV10": 4.57, "optB88-vdW": 4.63, "RPBE": 4.33}, "largest_move_in_rev-vdW-DF2_in_Å": 0.33}, {"face": "(310), ending 4", "outer_planes_as_cut_with_their_depths_in_Å": "Cu 0.0; Cu 0.3; Al 0.5; Cu 0.8", "cell_in_Å²": 54.4, "surface_energy_in_J/m²": {"rev-vdW-DF2": 1.79, "r²SCAN+rVV10": 2.11, "optB88-vdW": 1.66, "RPBE": 1.44}, "rev-vdW-DF2_at_the_Al-poor_and_rich_limits": [1.75, 1.83], "work_function_in_eV": {"rev-vdW-DF2": 4.67, "r²SCAN+rVV10": 4.59, "optB88-vdW": 4.69, "RPBE": 4.35}, "largest_move_in_rev-vdW-DF2_in_Å": 0.51}, {"face": "(001), ending 4", "outer_planes_as_cut_with_their_depths_in_Å": "Al 0.0; Cu 1.2; Cu 1.3; Al2Cu 2.6", "cell_in_Å²": 24.6, "surface_energy_in_J/m²": {"rev-vdW-DF2": 1.85, "r²SCAN+rVV10": 2.2, "optB88-vdW": 1.72, "RPBE": 1.57}, "rev-vdW-DF2_at_the_Al-poor_and_rich_limits": [1.82, 1.88], "work_function_in_eV": {"rev-vdW-DF2": 4.56, "r²SCAN+rVV10": 4.55, "optB88-vdW": 4.58, "RPBE": 4.33}, "largest_move_in_rev-vdW-DF2_in_Å": 0.56}, {"face": "(100), ending 8", "outer_planes_as_cut_with_their_depths_in_Å": "AlCu 0.0; Cu 1.1; Al 1.2; Al 1.5", "cell_in_Å²": 28.2, "surface_energy_in_J/m²": {"rev-vdW-DF2": 1.91, "r²SCAN+rVV10": 2.24, "optB88-vdW": 1.79, "RPBE": 1.6}, "work_function_in_eV": {"rev-vdW-DF2": 4.49, "r²SCAN+rVV10": 4.4, "optB88-vdW": 4.52, "RPBE": 4.21}, "largest_move_in_rev-vdW-DF2_in_Å": 0.23}, {"face": "(110), ending 8", "outer_planes_as_cut_with_their_depths_in_Å": "Cu 0.0; Cu 0.4; Cu 0.8; Al 1.0", "cell_in_Å²": 37.0, "surface_energy_in_J/m²": {"rev-vdW-DF2": 1.92, "r²SCAN+rVV10": 2.27, "optB88-vdW": 1.8, "RPBE": 1.53}, "rev-vdW-DF2_at_the_Al-poor_and_rich_limits": [1.86, 1.99], "work_function_in_eV": {"rev-vdW-DF2": 4.59, "r²SCAN+rVV10": 4.45, "optB88-vdW": 4.61, "RPBE": 4.22}, "largest_move_in_rev-vdW-DF2_in_Å": 0.4}, {"face": "(201), ending 4", "outer_planes_as_cut_with_their_depths_in_Å": "Cu2 0.0; Cu 0.1; AlCu 0.7; Al 0.8", "cell_in_Å²": 46.9, "surface_energy_in_J/m²": {"rev-vdW-DF2": 1.92, "r²SCAN+rVV10": 2.28, "optB88-vdW": 1.79, "RPBE": 1.57}, "rev-vdW-DF2_at_the_Al-poor_and_rich_limits": [1.87, 1.97], "work_function_in_eV": {"rev-vdW-DF2": 4.75, "r²SCAN+rVV10": 4.66, "optB88-vdW": 4.77, "RPBE": 4.41}, "largest_move_in_rev-vdW-DF2_in_Å": 0.19}, {"face": "(100), ending 3", "outer_planes_as_cut_with_their_depths_in_Å": "Cu 0.0; Cu 0.2; Al 1.0; Al 1.3", "cell_in_Å²": 28.2, "surface_energy_in_J/m²": {"rev-vdW-DF2": 2.03, "r²SCAN+rVV10": 2.37, "optB88-vdW": 1.91, "RPBE": 1.64}, "rev-vdW-DF2_at_the_Al-poor_and_rich_limits": [1.98, 2.09], "work_function_in_eV": {"rev-vdW-DF2": 4.4, "r²SCAN+rVV10": 4.23, "optB88-vdW": 4.42, "RPBE": 4.01}, "largest_move_in_rev-vdW-DF2_in_Å": 0.23}, {"face": "(100), ending 7", "outer_planes_as_cut_with_their_depths_in_Å": "Cu 0.0; AlCu 1.1; Cu 2.2; Al 2.3", "cell_in_Å²": 28.2, "surface_energy_in_J/m²": {"rev-vdW-DF2": 2.06, "r²SCAN+rVV10": 2.43, "optB88-vdW": 1.93, "RPBE": 1.69}, "rev-vdW-DF2_at_the_Al-poor_and_rich_limits": [2.01, 2.12], "work_function_in_eV": {"rev-vdW-DF2": 4.55, "r²SCAN+rVV10": 4.44, "optB88-vdW": 4.58, "RPBE": 4.22}, "largest_move_in_rev-vdW-DF2_in_Å": 0.34}], "lowest": {"rev-vdW-DF2": "(001), ending 6", "r²SCAN+rVV10": "(001), ending 6", "optB88-vdW": "(001), ending 6", "RPBE": "(001), ending 6"}, "lowest_slab_in_rev-vdW-DF2": {"cell": {"a_Å": 4.085, "b_Å": 6.368, "c_Å": 31.0, "alpha": 90.0, "beta": 90.0, "gamma": 108.708}, "fractional_positions": "Al 0.0642 0.1291 0.1960; Cu 0.6814 0.3636 0.1970; Al 0.2967 0.5941 0.2013; Cu 0.4972 0.9952 0.2330; Cu 0.8665 0.7337 0.2357; Al 0.6913 0.3829 0.2781; Al 0.0223 0.0452 0.2852; Al 0.3558 0.7124 0.2935; Cu 0.1803 0.3607 0.3332; Cu 0.5438 0.0876 0.3351; Al 0.7392 0.4782 0.3765; Cu 0.3596 0.7190 0.3771; Al 0.9802 0.9602 0.3779; Cu 0.1756 0.3512 0.4186; Cu 0.5378 0.0754 0.4211; Al 0.3631 0.7262 0.4615; Al 0.6948 0.3897 0.4686; Al 0.0266 0.0532 0.4758; Cu 0.8516 0.7039 0.5162; Cu 0.2138 0.4282 0.5187; Al 0.4090 0.8192 0.5594; Cu 0.0297 0.0604 0.5602; Al 0.6501 0.3012 0.5607; Cu 0.8453 0.6918 0.6022; Cu 0.2087 0.4188 0.6041; Al 0.0325 0.0671 0.6437; Al 0.3663 0.7344 0.6521; Al 0.6975 0.3968 0.6592; Cu 0.5220 0.0460 0.7015; Cu 0.8912 0.7844 0.7043; Al 0.0917 0.1854 0.7360; Cu 0.7070 0.4160 0.7403; Al 0.3242 0.6504 0.7413"}, "run_times": ["rev-vdW-DF2 relaxation of a slab, 43 runs (24 to 57 atoms): 29 to 1,070 s each on 16 vCPUs (AMD EPYC, Intel Xeon).", "rev-vdW-DF2 single point, with a search for lower electronic states, 43 runs (24 to 57 atoms): 61 to 821 s each on 16 vCPUs (AMD EPYC, Intel Xeon).", "r²SCAN+rVV10 single point, with a search for lower electronic states, 43 runs (24 to 57 atoms): 117 to 2,113 s each on 16 vCPUs (AMD EPYC, Intel Xeon).", "optB88-vdW single point, with a search for lower electronic states, 43 runs (24 to 57 atoms): 16 to 165 s each on 16 vCPUs (AMD EPYC, Intel Xeon).", "RPBE single point, with a search for lower electronic states, 43 runs (24 to 57 atoms): 13 to 146 s each on 16 vCPUs (AMD EPYC, Intel Xeon)."]}